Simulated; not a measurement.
{"formula": "Ni12ZnIn3", "space_group": "P4/mmm", "property": "plasma frequency and Fermi velocity", "method": {"name": "r²SCAN", "program": "The DFT code and BoltzTraP2 26.3.1", "known_error": "In our tests on 28 metals, its plasma frequencies missed the measured ones by 13% in the median and were mostly too high, most of all in the magnets Fe and FeSn, at 1.7 and 2.6 times the measured."}, "notes": ["BoltzTraP2 interpolated the bands from 693 irreducible k-points. The sums over the Fermi surface are at 300 K, without spin–orbit coupling. The plasma frequency is Drude's, unscreened. All electrons are taken to have one mean free path λ, which isn't calculated. Correlations that make electrons heavier are left out.", "These are the figures of the magnetic order that is given, and can change much with that order.", "The remaining notes are on the crystal's structure and ground state.", "r²SCAN can give a metal moments that are too large, or that the real one lacks, and can choose the wrong order."], "values": {"plasma_frequency_eV": 4.14, "rms_fermi_velocity_1e5_m_per_s": 3.6, "resistivity_times_mean_free_path_1e-16_ohm_m2": 12.4, "lowest_plasma_frequency_eV": 3.69, "highest_plasma_frequency_eV": 4.34, "resistivity_times_mean_free_path_along_best_axis_1e-16_ohm_m2": 11.1, "resistivity_times_mean_free_path_along_worst_axis_1e-16_ohm_m2": 16.5, "spin_polarisation_of_current_percent": 24}, "structure": {"cell": {"a": 3.672, "c": 14.534}, "sites": [["Ni", "1a", 0, 0, 0], ["Ni", "1b", 0, 0, 0.5], ["Ni", "2g", 0, 0, 0.2446], ["Ni", "4i", 0, 0.5, 0.114], ["Ni", "4i", 0, 0.5, 0.3715], ["Zn", "1c", 0.5, 0.5, 0], ["In", "1d", 0.5, 0.5, 0.5], ["In", "2h", 0.5, 0.5, 0.2423]], "relaxed_in": "r²SCAN", "starting_structure": "a guess, made by putting other elements into a known structure and scaling its cell"}, "ground_state": {"method": "r²SCAN", "program": "dft", "energy_above_hull_meV_per_atom": 62, "magnetic_order": "ferromagnetic"}, "notes_on_the_results": {"notes": ["The plasma frequency is 4.34 eV in the ab plane and 3.69 along c, with a root mean square of 4.14.", "The resistivity times λ is 11.1 × 10⁻¹⁶ Ω m² in the ab plane and 16.5 along c, with a harmonic mean of 12.4.", "The mean plasma frequency is 3.26 eV for the majority spin and 2.55 eV for the minority spin, which add in squares. In these sums the two spins have 0.12 and 0.50 states per eV and atom, with root-mean-square velocities of 6.47 and 2.47 × 10⁵ m/s. With one relaxation time, the current's spin polarisation is 24%, in favour of the majority spin."]}, "run_times": {"this_property": ["r²SCAN single point with band energies, 12 runs (16 atoms, 1,296 k-points, spin-polarised): from 36 s (bands at 160 k-points) to 2.3 min (bands at 231 k-points) on 16 vCPUs, summing to 18 min.", "BoltzTraP2, band interpolation and Boltzmann transport, 4 runs (16 atoms, 32 bands): from 8 s (56 irreducible k-points) to 14 s (693 irreducible k-points) on 4 vCPUs (AMD EPYC), summing to 45 s.", "Together these used 5.0 vCPU-hours."]}}